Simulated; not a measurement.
{"film": "amorphous In–Ga–Zn oxide (In:Ga:Zn = 3:1:1)", "defect": "one added Cl", "series": "Added Cl atoms in amorphous In–Ga–Zn oxide (In:Ga:Zn = 3:1:1), from site to site", "method": "Plane-wave PAW DFT in our DFT code, at the one k-point (¼, ¼, ¼) and at the film's own fixed lattice. r²SCAN found the structures, with the middle of a smooth cutoff at 330 eV in the searches and then at 540 eV. HSE06, DD-PBE0 and HISS are single points at those structures, at 510 eV. DD-PBE0 has 1/ε∞ = 0.26 of exact exchange, by the film's calculated ε∞, and HISS is a double range-separated hybrid. An even number of electrons was relaxed without spin, and then tested for a lower magnetic state in r²SCAN, but not in the hybrids. \"HSE06, relaxed\" is no single point, but has each structure converged again in HSE06. At each charge DFT relaxed starting structures about the site. Where a first round of those gave a form of the wanted sort, with an even number of electrons, a learned potential proposed more. The lowest form of that sort was taken, which needn't be the lowest in the cell. Where hops were searched, it then settled, step by step, into any lower minimum that it reaches with its charge kept, either over less than 0.2 eV or, if that minimum is no hop away, by a way no higher than its lowest hop. The film wasn't annealed about it. Only the ion Cl⁻ was searched, between the film's atoms or in the place of an O that it pushes out. The first starts lay within about 3.5 Å of the chosen O, and were followed wherever they relaxed to. A hop moves the defect by over 1.5 Å, or changes which anions are bonded to each other. It keeps its charge all the way, and in r²SCAN has a barrier back of at least 0.15 eV. Ways on which the charge leaves for a band weren't aimed at, and don't count. A move of under 2.5 Å counts only if the ion both loses a metal and gains one. Changing places with an O was hardly searched. A hop may only cross the void that it's in, and leaving that can take several times as much, so the lowest doesn't show how mobile it is. A hop's barrier is r²SCAN's highest saddle over the start, with no zero-point energy or correction for images. Where it has several, those within 0.1 eV of that one were tested too, and some lower ones, as where its prefactor is large. Its rate adds the waiting time over any of them that lengthens the wait by a quarter or more in some method. An untested one may still be the slowest. A rate is along that one way, and counts no time in any minimum but the start. A hop's end may fall further. A single hop may be undone, so these aren't the activation energies of diffusion. Climbing-image nudged elastic bands (NEBs) ran towards the likeliest neighbouring minima. A saddle was sought at each hump, and any that converged was relaxed down both sides, until saddles, or NEBs with no hump, joined the two ends, or a few rounds had run. The lowest hops found are given, with each sort of end in turn. Rates are from harmonic transition-state theory with quantum modes and no thermal expansion, times Skodje and Truhlar's tunnelling factor for a parabolic barrier. A prefactor is one saddle's rate divided by exp(−barrier/kT), so it includes the zero-point energy, which the barrier leaves out. Every method's rate has r²SCAN's prefactor, in which any other mode within 15 cm⁻¹ of zero counts as 15. The modes are the whole cell's, at the lower cutoff. Structures and charges are r²SCAN's. A way that was still unjoined after a few rounds of NEBs was dropped, unless those put it under every joined hop, in which case more were run. In, Ga and Zn count as bonded to O, F or N within 2.65, 2.35 and 2.5 Å, and to Cl within 0.35 more. Two anions are bonded within 2.1 Å, or 2.3 with Cl. A metal's count of O leaves out an added O₂. Its bond to O is broken or made if it passes that length by 0.15 Å on both sides.", "film's_making": "The film is modelled by 8 cubic, periodic and stoichiometric cells of 168 atoms, with no surface and no hydrogen of their own. A learned potential cooled each from a melt, at 10 K/ps from 1,900 to 700 K, at no pressure. r²SCAN relaxed the cells to zero pressure, though a cube keeps a shear stress of about 1 GPa, and aged them: it put a vacancy (neutral, and +2) or a proton at each O, or a hydride beside each metal atom, relaxed, undid that and relaxed again, and kept any form that was over 0.04 eV lower with no O–O or metal–metal bond. A wider search can still find lower ones. A sputtered or ALD film isn't made so, and its structure may differ.", "known_errors": "At 14 sites of seven such defects in two compositions, r²SCAN's search was repeated with about twice the starts and paths. Two, of F and Cl in an O's place, found lower starts and hadn't ended. Of the others' 14 lowest barriers, eight stayed within 0.05 eV, and six fell, by 3 to 23%, so a lower hop is often missed. Converged again in cells four times as large, in r²SCAN at the lower cutoff, 13 barriers moved by 0.06 eV (root mean square; 4% of their mean), and one of them by about 20%. Another, which moves 26 atoms, didn't converge there. At the same structures, 94 r²SCAN barriers, none of them O₂'s, differed in VASP by 0.05 eV (root mean square; 4% of their mean), and the oxide ion's by 9%. Against the RPA at the same structures, 131 barriers of F, Cl, N₂ and the oxide ion differed by 8% in r²SCAN, 4% in HSE06, 5% in DD-PBE0 and 14% in HISS (root mean squares, over their mean of 1.3 eV). These defects' prefactors weren't tested, and nor was the harmonic approximation.", "lab_check": "We know of no measured barrier or rate that is surely this defect's, so these values are unchecked.", "cell": {"atoms": "In42 Ga14 Zn14 O98", "side_Å": 13.07, "film's_density_g/cm³": 6.27}, "site": "cell 5, site 107, an O that was chosen at random, apart from its cell's others", "charges": [{"charge": "−1", "start": {"it_is": "a chloride ion", "its_anions": [{"atom": "Cl", "its_metals_(and_how_many_O_each_has)": "Zn at 2.36 Å (3 O), In at 2.60 Å (5 O), In at 2.62 Å (5 O)", "Bader_charge_e": -0.65}]}, "search": "21 relaxations at neighbouring places, 32 NEBs and 22 saddles, some of which may be the same", "hops": [{"hop": "Cl moves to another place", "its_move_Å": 2.58, "its_metals": {"kept": "In", "lost": "InZn", "gained": "InGa"}, "saddles_on_the_way": 4, "film's_change": {"furthest_move": "Cl by 2.58 Å", "move_over_0.5_Å": "1 Cl, 4 O and 1 Ga", "bonds_broken": "1 Ga–O and 1 Zn–O", "bonds_made": "1 In–O, 2 Ga–O and 1 Zn–O"}, "saddle": {"its_unstable_mode_moves_most": "O", "its_anions": [{"atom": "Cl", "its_metals_(and_how_many_O_each_has)": "Zn at 2.34 Å (3 O), Zn at 2.43 Å (3 O), Zn at 2.58 Å (4 O)", "Bader_charge_e": -0.66}], "moving_O's_metals": "In at 1.96 Å (4 O), In at 1.99 Å (5 O)", "atoms_within_3.5_Å_of_the_moving_O_xyz": "O 0.00 0.00 0.00; In -0.35 -0.96 -1.68; In 0.13 1.94 0.44; Cl 2.47 0.55 -1.09; O -1.59 1.25 1.89; O -2.48 -1.19 0.27; Zn 2.69 -1.12 0.55; O 0.88 -0.85 2.87; Ga -0.68 0.15 3.06; O 1.04 1.86 2.32; O 0.96 -2.65 -1.59; Zn -3.09 0.52 0.84", "imaginary_wavenumber_cm⁻¹": 70}, "end": {"it_is": "a chloride ion", "its_anions": [{"atom": "Cl", "its_metals_(and_how_many_O_each_has)": "In at 2.63 Å (4 O), Ga at 2.68 Å (4 O), In at 2.70 Å (5 O)", "Bader_charge_e": -0.7}]}, "end_over_the_start_eV": {"r²SCAN": 0.49, "HSE06": 0.45, "DD-PBE0": 0.45, "HISS": 0.46, "HSE06, relaxed": 0.47}, "barrier_eV": {"r²SCAN": 1.52, "HSE06": 1.49, "DD-PBE0": 1.5, "HISS": 1.55, "HSE06, relaxed": 1.49}, "barrier's_range_across_methods": {"eV": 0.06, "percent_of_their_mean": 4}, "zero-point_change_eV": -0.01, "rates": {"100 °C": {"prefactor_THz": 6.1, "log10_of_the_rate_per_second": {"r²SCAN": -7.7, "HSE06": -7.3, "DD-PBE0": -7.4, "HISS": -8.2, "HSE06, relaxed": -7.3}, "range_in_decades": 0.8}, "250 °C": {"prefactor_THz": 6.3, "log10_of_the_rate_per_second": {"r²SCAN": -1.8, "HSE06": -1.6, "DD-PBE0": -1.6, "HISS": -2.1, "HSE06, relaxed": -1.6}, "range_in_decades": 0.6}, "400 °C": {"prefactor_THz": 6.4, "log10_of_the_rate_per_second": {"r²SCAN": 1.4, "HSE06": 1.6, "DD-PBE0": 1.6, "HISS": 1.2, "HSE06, relaxed": 1.7}, "range_in_decades": 0.5}}}, {"hop": "Cl moves to another place", "its_move_Å": 2.23, "its_metals": {"kept": "Zn", "lost": "In2", "gained": "In2"}, "saddles_on_the_way": 1, "film's_change": {"furthest_move": "O by 2.24 Å", "move_over_0.5_Å": "10 O, 1 Cl, 2 Zn, 2 Ga and 3 In", "bonds_broken": "1 In–O, 2 Ga–O and 2 Zn–O", "bonds_made": "2 In–O, 2 Ga–O and 2 Zn–O"}, "saddle": {"its_unstable_mode_moves_most": "O", "its_anions": [{"atom": "Cl", "its_metals_(and_how_many_O_each_has)": "Zn at 2.19 Å (3 O), In at 2.80 Å (5 O), Zn at 2.81 Å (4 O), In at 2.94 Å (5 O), In at 2.97 Å (5 O)", "Bader_charge_e": -0.65}], "moving_O's_metals": "In at 1.99 Å (5 O), In at 2.00 Å (5 O)", "atoms_within_3.5_Å_of_the_moving_O_xyz": "O 0.00 0.00 0.00; In -1.15 -1.46 -0.71; In -0.19 1.34 1.47; Zn 1.69 -1.97 0.81; Cl 2.36 -0.09 1.70; O -1.18 -0.53 -2.67; O 0.47 -2.98 -0.41; O -1.85 0.55 2.65; O -2.67 -1.72 0.98; In -1.05 1.51 -2.89; O 1.08 3.05 1.20", "imaginary_wavenumber_cm⁻¹": 112}, "end": {"it_is": "a chloride ion", "its_anions": [{"atom": "Cl", "its_metals_(and_how_many_O_each_has)": "Zn at 2.27 Å (4 O), In at 2.62 Å (5 O), In at 2.88 Å (5 O)", "Bader_charge_e": -0.67}]}, "end_over_the_start_eV": {"r²SCAN": 2.31, "HSE06": 2.26, "DD-PBE0": 2.26, "HISS": 2.34, "HSE06, relaxed": 2.22}, "barrier_eV": {"r²SCAN": 2.54, "HSE06": 2.49, "DD-PBE0": 2.5, "HISS": 2.56, "HSE06, relaxed": 2.49}, "barrier's_range_across_methods": {"eV": 0.07, "percent_of_their_mean": 3}, "zero-point_change_eV": 0.0, "rates": {"100 °C": {"prefactor_THz": 14.0, "log10_of_the_rate_per_second": {"r²SCAN": -21.1, "HSE06": -20.5, "DD-PBE0": -20.6, "HISS": -21.4, "HSE06, relaxed": -20.5}, "range_in_decades": 0.9}, "250 °C": {"prefactor_THz": 16.0, "log10_of_the_rate_per_second": {"r²SCAN": -11.2, "HSE06": -10.8, "DD-PBE0": -10.8, "HISS": -11.4, "HSE06, relaxed": -10.8}, "range_in_decades": 0.7}, "400 °C": {"prefactor_THz": 17.0, "log10_of_the_rate_per_second": {"r²SCAN": -5.8, "HSE06": -5.4, "DD-PBE0": -5.5, "HISS": -5.9, "HSE06, relaxed": -5.4}, "range_in_decades": 0.5}}, "notes": ["Much of the cell rearranges on the way, so its barrier and prefactor may depend strongly on the cell's size."]}], "barriers_of_the_other_hops_that_were_found,_in_r²SCAN_at_the_lower_cutoff_eV": [2.8]}], "note_on_the_runs": "A run of rough relaxations has up to four, with the time of all and the steps of the longest.", "run_times": ["rough r²SCAN relaxations of a search, in our DFT code, 6 runs (169 atoms): 205 to 1,257 s each on 4 vCPUs (AMD EPYC, Intel Xeon).", "rough r²SCAN bands, with their saddles and descents, in our DFT code, 32 runs (169 atoms): 449 to 6,548 s each on 4 vCPUs (AMD EPYC, Intel Xeon).", "r²SCAN saddle search and single point, in our DFT code, 2 runs (169 atoms): 255 to 277 s each on 8 vCPUs (AMD EPYC).", "single points in HSE06, DD-PBE0, HISS, with the search for lower states, in our DFT code, 4 runs (169 atoms): 41 to 54 s each on one H100.", "HSE06 saddle search and single point, in our DFT code, 2 runs (169 atoms): 31 to 45 s each on one H100.", "r²SCAN relaxation and single point, in our DFT code, 2 runs (169 atoms): 256 to 419 s each on 8 vCPUs (AMD EPYC, Intel Xeon).", "HSE06 relaxation and single point, in our DFT code, 2 runs (169 atoms): 22 to 26 s each on one H100.", "the whole cell's rough r²SCAN force constants, by finite differences, in our DFT code, 3 runs (169 atoms): 223 to 232 s each on one H100."]}